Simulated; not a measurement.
{"series": "Ordered monolayers: R = octyl; bare CoSi₂(111), ending in a Si–Co–Si trilayer; 3.28 molecules per nm²", "what_changes": "the head", "about": "These values are gathered from the members' own records, and the series may have further members that aren't given here. A pair of members is compared in the methods that have both. The methods disagree on it if two put it in opposite orders, each by more than any stated margin, and it's otherwise too close to tell if one is within that margin. Signs are counted likewise. A percentage is null where the mean size is within the margin. Agreement between methods doesn't show that they're right.", "quantities": [{"quantity": "the energy of the equation, per molecule, in eV", "methods_and_checks": ["Plane-wave PAW DFT in VASP 6.6.1, at 0 K with no vibrations. rev-vdW-DF2 relaxed the structures, and r²SCAN+rVV10, optB88-vdW and BEEF-vdW are single points on those. These calculations missed our marks against measured monolayers, as their changes of work function are off by 69 to 87%, mostly too negative, and their energies are unchecked. A second, harder search of 55 random layers found a packing over 0.1 eV lower for 3 of them, by up to 0.3 eV (16%). It moved their changes of work function, which depend strongly on the packing, by about 0.14 eV (12%) on average, and by up to 1.6 eV."], "members": [{"member": "R–COOH → RCOO* + ½ H₂", "rev-vdW-DF2": -1.55, "r²SCAN+rVV10": -1.69, "optB88-vdW": -1.82, "BEEF-vdW": -1.29}, {"member": "R–NH₂ → RNH₂*", "rev-vdW-DF2": -1.43, "r²SCAN+rVV10": -1.58, "optB88-vdW": -1.6, "BEEF-vdW": -1.04}, {"member": "R–PO(OH)₂ → RPO₃H* + ½ H₂", "note": "One of the face's Co has moved by 0.9 Å under the layer, and the values include that change of the face.", "rev-vdW-DF2": -2.52, "r²SCAN+rVV10": -2.88, "optB88-vdW": -2.7, "BEEF-vdW": -2.12}, {"member": "R–SH → RS* + ½ H₂", "rev-vdW-DF2": -2.04, "r²SCAN+rVV10": -2.19, "optB88-vdW": -2.19, "BEEF-vdW": -1.63}], "agreement": {"margin": 0.1, "all methods": {"on_each_member's_sign": {"agree": 4, "disagree": 0}, "on_each_pair's_order": {"agree": 6, "disagree": 0}}, "r²SCAN+rVV10 against rev-vdW-DF2": {"on_each_member's_sign": {"agree": 4, "disagree": 0}, "on_each_pair's_order": {"agree": 6, "disagree": 0}, "mean_difference": -0.2, "mean_absolute_difference_as_percent_of_the_mean_size": 10.6, "mean_absolute_difference_in_changes_between_members_as_percent_of_their_mean_size": 17.6}, "optB88-vdW against rev-vdW-DF2": {"on_each_member's_sign": {"agree": 4, "disagree": 0}, "on_each_pair's_order": {"agree": 6, "disagree": 0}, "mean_difference": -0.193, "mean_absolute_difference_as_percent_of_the_mean_size": 10.2, "mean_absolute_difference_in_changes_between_members_as_percent_of_their_mean_size": 9.8}, "BEEF-vdW against rev-vdW-DF2": {"on_each_member's_sign": {"agree": 4, "disagree": 0}, "on_each_pair's_order": {"agree": 6, "disagree": 0}, "mean_difference": 0.365, "mean_absolute_difference_as_percent_of_the_mean_size": 19.4, "mean_absolute_difference_in_changes_between_members_as_percent_of_their_mean_size": 12.2}}}, {"quantity": "the change of work function, in eV", "methods_and_checks": ["Plane-wave PAW DFT in VASP 6.6.1, at 0 K with no vibrations. rev-vdW-DF2 relaxed the structures, and r²SCAN+rVV10, optB88-vdW and BEEF-vdW are single points on those. These calculations missed our marks against measured monolayers, as their changes of work function are off by 69 to 87%, mostly too negative, and their energies are unchecked. A second, harder search of 55 random layers found a packing over 0.1 eV lower for 3 of them, by up to 0.3 eV (16%). It moved their changes of work function, which depend strongly on the packing, by about 0.14 eV (12%) on average, and by up to 1.6 eV."], "members": [{"member": "R–COOH → RCOO* + ½ H₂", "rev-vdW-DF2": -2.19, "r²SCAN+rVV10": -2.4, "optB88-vdW": -2.18, "BEEF-vdW": -2.15}, {"member": "R–NH₂ → RNH₂*", "rev-vdW-DF2": -2.77, "r²SCAN+rVV10": -2.93, "optB88-vdW": -2.77, "BEEF-vdW": -2.81}, {"member": "R–PO(OH)₂ → RPO₃H* + ½ H₂", "note": "One of the face's Co has moved by 0.9 Å under the layer, and the values include that change of the face.", "rev-vdW-DF2": -2.32, "r²SCAN+rVV10": -2.5, "optB88-vdW": -2.32, "BEEF-vdW": -2.3}, {"member": "R–SH → RS* + ½ H₂", "rev-vdW-DF2": -1.59, "r²SCAN+rVV10": -1.7, "optB88-vdW": -1.55, "BEEF-vdW": -1.54}], "agreement": {"margin": 0.3, "all methods": {"on_each_member's_sign": {"agree": 4, "disagree": 0}, "on_each_pair's_order": {"agree": 5, "disagree": 0, "too_close_to_tell": 1}}, "r²SCAN+rVV10 against rev-vdW-DF2": {"on_each_member's_sign": {"agree": 4, "disagree": 0}, "on_each_pair's_order": {"agree": 5, "disagree": 0, "too_close_to_tell": 1}, "mean_difference": -0.165, "mean_absolute_difference_as_percent_of_the_mean_size": 7.4, "mean_absolute_difference_in_changes_between_members_as_percent_of_their_mean_size": 8.7}, "optB88-vdW against rev-vdW-DF2": {"on_each_member's_sign": {"agree": 4, "disagree": 0}, "on_each_pair's_order": {"agree": 5, "disagree": 0, "too_close_to_tell": 1}, "mean_difference": 0.0125, "mean_absolute_difference_as_percent_of_the_mean_size": 0.6, "mean_absolute_difference_in_changes_between_members_as_percent_of_their_mean_size": 3.5}, "BEEF-vdW against rev-vdW-DF2": {"on_each_member's_sign": {"agree": 4, "disagree": 0}, "on_each_pair's_order": {"agree": 5, "disagree": 0, "too_close_to_tell": 1}, "mean_difference": 0.0175, "mean_absolute_difference_as_percent_of_the_mean_size": 1.7, "mean_absolute_difference_in_changes_between_members_as_percent_of_their_mean_size": 7.9}}}]}